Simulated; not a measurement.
{"formula": "Fr3K(SeO3)2", "space_group": "P-3m1", "property": "band gap", "method": {"name": "HSE06, without phonons or spin–orbit coupling, but for the values that name the coupling", "program": "dft", "known_error": "In our tests on crystals other than halides to which it gave 4 to 6 eV, HSE06 missed 14 measured band gaps by 0.4 eV on average, nearly always too narrow, and 28 edges of absorption by as much, either way."}, "notes": ["HSE06's band edges were sought on its k-mesh, at points where the ground state's bands lie at or near their edges, and where its own levels pointed to a narrower gap. So a place that symmetry doesn't fix is usually taken from those bands, and is only rough.", "The change that spin–orbit coupling makes to the gap is from HSE06 made self-consistent with it.", "Coordinates of k are in the reciprocal axes of the conventional cell.", "The remaining notes are on the crystal's structure and ground state.", "Nearly all the compounds of Fr from which the hull is built are copies of like elements' compounds, so a missing competing phase is likelier than usual."], "values": {"band_gap_eV": 5.38, "gap_type": "indirect", "valence_top_at": "L", "conduction_bottom_at": "near k = (0, 0.36, 0.26)", "least_direct_gap_eV": 5.43, "least_direct_gap_at": "near k = (0, 0.33, 0.33)", "band_gap_with_spin_orbit_eV": 5.36, "least_direct_gap_with_spin_orbit_eV": 5.4}, "structure": {"cell": {"a": 6.51, "c": 7.985}, "sites": [["Fr", "1a", 0, 0, 0], ["Fr", "2d", "1/3", "2/3", 0.3396], ["K", "1b", 0, 0, 0.5], ["Se", "2d", "1/3", "2/3", 0.7981], ["O", "6i", 0.1964, 0.8036, 0.7095]], "relaxed_in": "r²SCAN", "starting_structure": "a guess, made by putting other elements into another crystal's structure, with its cell estimated from like compounds, by learned potentials and a fit to DFT's volumes"}, "ground_state": {"method": "r²SCAN", "program": "dft", "energy_above_hull_meV_per_atom": 0, "band_gap_eV": 4.53, "band_gap_with_spin_orbit_eV": 4.51, "magnetic_order": "none"}, "notes_on_the_results": {"notes": ["At their nearest, the two edges' k-points lie 0.24 Å⁻¹ apart."]}, "run_times": {"this_property": ["HSE06 single point with band energies, 2 runs (12 atoms, 18 k-points): 12 s (bands at 2 k-points) and 28 s (bands at 3 k-points) on 16 vCPUs.", "HSE06+SOC single point with band energies (12 atoms, 18 k-points, bands at 2 k-points): 11 min on 32 vCPUs (Intel Xeon).", "Together these used 6.2 vCPU-hours."]}}